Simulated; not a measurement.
{"formula": "Fr2Pb2O3", "space_group": "I2_13", "property": "orbital make-up of the electronic states", "method": {"name": "r²SCAN+rVV10, with Löwdin's projections of the states", "program": "our DFT code", "known_error": "In our tests on 61 crystals, our DFT code and VASP agreed within 0.05 eV on a centre and 1 point on a share nine times in ten, but another choice of orbitals often changes a share by 10 to 60% of itself, and typically moves a centre by 0.1 eV, or by 0.3 for an early metal's d and 0.7 for a metal's p."}, "notes": ["Our DFT code projects the states on free atoms' orbitals, made orthogonal by Löwdin's method, and our own script averages over energy, so counts and shares are approximate.", "A shell's centre is the mean energy of the middle 80% of its filled states, over all its element's atoms, and its marks are the means around their 10% and 90% points. Its count includes its share of the bonds, so a formally empty shell has one too.", "What a shell has below the lowest energy that is counted, as in the 2s bands of N, O and F, is left out, so its count can be short.", "Energies are from the valence-band top, and states are counted down to −12 eV, or −17 for Pb 6s. A shell may have gaps between its marks, so its centre is a mean and needn't be a level. Weight in a distant band can pull a mark far out, and the centre too.", "The shares of the highest filled and the lowest empty state are means over any states that are degenerate with them. Those within 0.3 eV can differ, since a flatter band nearby can outweigh that state.", "The rest of the states lies in shells that aren't named, such as most elements' outer s, or in no orbital, as between the atoms. Most metals' empty p shells aren't projected on, so their neighbours' counts and shares take in part of that weight.", "These states are calculated without spin–orbit coupling, which would split Pb 6p.", "The remaining notes are on the crystal's structure and ground state.", "Nearly all the compounds of Fr from which the hull is built are copies of like elements' compounds, so a missing competing phase is likelier than usual.", "The gap in r²SCAN+rVV10 is typically 20 to 30% too narrow, by our tests.", "With spin–orbit coupling a gap in r²SCAN+rVV10 is usually too narrow, so it needn't be nearer the real one than the gap without."], "values": {"filled_shells": {"Pb 6s": {"electrons_per_atom": 1.6, "centre_eV": -6.51, "lower_mark_eV": -8.6, "upper_mark_eV": -1.5}, "Pb 6p": {"electrons_per_atom": 1.4, "centre_eV": -2.72, "lower_mark_eV": -6.5, "upper_mark_eV": -0.8}, "O 2p": {"electrons_per_atom": 5.1, "centre_eV": -1.89, "lower_mark_eV": -5.0, "upper_mark_eV": -1.0}}, "shares_within_0.3_eV_of_the_valence_band_top_percent": {"O 2p": 54, "Pb 6p": 26, "Pb 6s": 16, "the rest": 3}, "shares_within_0.3_eV_of_the_conduction_band_bottom_percent": {"Pb 6p": 70, "O 2p": 3, "Pb 6s": 1, "the rest": 25}, "shares_of_the_highest_filled_state_percent": {"O 2p": 55, "Pb 6p": 24, "Pb 6s": 19, "the rest": 2}, "shares_of_the_lowest_empty_state_percent": {"Pb 6p": 73, "O 2p": 2, "Pb 6s": 1, "the rest": 24}}, "structure": {"cell": {"a": 9.141}, "sites": [["Fr", "8a", 0.0027, 0.0027, 0.0027], ["Pb", "8a", 0.2369, 0.2369, 0.2369], ["O", "12b", 0.2515, 0, 0.25]], "relaxed_in": "r²SCAN+rVV10", "starting_structure": "a guess, made by putting other elements into another crystal's structure, with its cell estimated from like compounds, by learned potentials and a fit to DFT's volumes"}, "ground_state": {"method": "r²SCAN+rVV10", "program": "our DFT code", "energy_above_hull_meV_per_atom": 0, "magnetic_order": "none"}, "run_times": {"this_property": ["Our DFT code, r²SCAN+rVV10 single point with density of states (14 atoms, 4×4×4 k-mesh, 9×9×9 k-mesh for the density of states): 54 s on 16 vCPUs (Intel Xeon)."]}}